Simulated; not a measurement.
{"formula": "Na2RaSi2O6", "space_group": "P2_1", "property": "orbital make-up of the electronic states", "method": {"name": "r²SCAN, with Löwdin's projections of the states", "program": "our DFT code", "known_error": "In our tests on 61 crystals, our DFT code and VASP agreed within 0.05 eV on a centre and 1 point on a share nine times in ten, but another choice of orbitals often changes a share by 10 to 60% of itself, and typically moves a centre by 0.1 eV, or by 0.3 for an early metal's d and 0.7 for a metal's p."}, "notes": ["Our DFT code projects the states on free atoms' orbitals, made orthogonal by Löwdin's method, and our own script averages over energy, so counts and shares are approximate.", "A shell's centre is the mean energy of the middle 80% of its filled states, over all its element's atoms, and its marks are the means around their 10% and 90% points. Its count includes its share of the bonds, so a formally empty shell has one too.", "What a shell has below the lowest energy that is counted, as in the 2s bands of N, O and F, is left out, so its count can be short.", "Energies are from the valence-band top, and states are counted down to −12 eV. A shell may have gaps between its marks, so its centre is a mean and needn't be a level. Weight in a distant band can pull a mark far out, and the centre too.", "The shares of the highest filled and the lowest empty state are means over any states that are degenerate with them. Those within 0.3 eV can differ, since a flatter band nearby can outweigh that state.", "The empty d shell of Ra is projected on for the shares, and not for the counts.", "The d shell of Ra is wide enough to take in part of the neighbours' states, so its weight in the filled states can be too high.", "The values leave out spin–orbit coupling.", "The remaining notes are on the crystal's structure and ground state.", "Nearly all the compounds of Ra from which the hull is built are copies of like elements' compounds, so a missing competing phase is likelier than usual.", "The gap in r²SCAN is typically 20 to 30% too narrow, by our tests."], "caution": "Some of these results are doubtful; see the notes after them.", "structure": {"cell": {"a": 5.789, "b": 4.803, "c": 11.524, "beta": 91.79}, "sites": [["Na", "2a", 0.178, 0, 0.4862], ["Na", "2a", 0.3048, 0.497, 0.3267], ["Ra", "2a", 0.2522, 0.9874, 0.0992], ["Si", "2a", 0.2255, 0.0455, 0.7997], ["Si", "2a", 0.3244, 0.5391, 0.6491], ["O", "2a", 0.007, 0.4711, 0.1347], ["O", "2a", 0.1858, 0.3697, 0.7521], ["O", "2a", 0.2213, 0.4778, 0.5215], ["O", "2a", 0.2579, 0.8715, 0.6766], ["O", "2a", 0.4022, 0.9949, 0.3285], ["O", "2a", 0.4581, 0.0135, 0.8782]], "relaxed_in": "r²SCAN", "starting_structure": "a guess, made by putting other elements into another crystal's structure, with its cell estimated from like compounds, by learned potentials and a fit to DFT's volumes"}, "values": {"filled_shells": {"Si 3p": {"electrons_per_atom": 0.9, "centre_eV": -3.86, "lower_mark_eV": -6.9, "upper_mark_eV": -1.4}, "O 2p": {"electrons_per_atom": 5.2, "centre_eV": -2.05, "lower_mark_eV": -5.4, "upper_mark_eV": -0.4}}, "shares_within_0.3_eV_of_the_valence_band_top_percent": {"O 2p": 95, "Ra 6d": 1, "the rest": 3}, "shares_within_0.3_eV_of_the_conduction_band_bottom_percent": {"Ra 6d": 2, "O 2p": 2, "the rest": 95}, "shares_of_the_highest_filled_state_percent": {"O 2p": 96, "Ra 6d": 1, "the rest": 3}, "shares_of_the_lowest_empty_state_percent": {"Ra 6d": 2, "the rest": 98}}, "ground_state": {"method": "r²SCAN", "program": "our DFT code", "energy_above_hull_meV_per_atom": 5, "magnetic_order": "none"}, "notes_on_the_results": {"notes": ["The rest of the states lies in shells that aren't named, such as most elements' outer s, or in no orbital, as between the atoms. At the conduction-band bottom it is so large that the named shells are a poor description. Most metals' empty p shells aren't projected on, so their neighbours' counts and shares take in part of that weight."]}, "run_times": {"this_property": ["Our DFT code, r²SCAN single point with density of states, 2 runs (22 atoms, 75 k-points, 600-point k-mesh for the density of states): 2.2 to 3.1 min each on 16 vCPUs (Intel Xeon).", "Of these, the runs added for the analysis of the shells (methods run: r²SCAN) used 50 vCPU-minutes.", "Of these, the runs added for the analysis of the band edges (methods run: r²SCAN) used 36 vCPU-minutes.", "A calculation may also rest on runs that weren't added for it."]}}